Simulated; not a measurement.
{"formula": "Pd4Pt2Zn", "space_group": "C2/m", "property": "plasma frequency and Fermi velocity", "method": {"name": "r²SCAN", "program": "The DFT code and BoltzTraP2 26.3.1", "known_error": "In our tests on 28 metals, its plasma frequencies missed the measured ones by 13% in the median and were mostly too high, most of all in the magnets Fe and FeSn, at 1.7 and 2.6 times the measured."}, "notes": ["BoltzTraP2 interpolated the bands from 1513 irreducible k-points. The sums over the Fermi surface are at 300 K, without spin–orbit coupling. The plasma frequency is Drude's, unscreened. All electrons are taken to have one mean free path λ, which isn't calculated. Correlations that make electrons heavier are left out."], "values": {"plasma_frequency_eV": 3.74, "rms_fermi_velocity_1e5_m_per_s": 2.62, "resistivity_times_mean_free_path_1e-16_ohm_m2": 11.1, "lowest_plasma_frequency_eV": 3.46, "highest_plasma_frequency_eV": 3.96, "resistivity_times_mean_free_path_along_best_axis_1e-16_ohm_m2": 9.08, "resistivity_times_mean_free_path_along_worst_axis_1e-16_ohm_m2": 13.5}, "structure": {"cell": {"a": 8.675, "b": 3.876, "c": 6.219, "beta": 98.81}, "sites": [["Pd", "4i", 0.2863, 0, 0.8615], ["Pd", "4i", 0.4312, 0, 0.2829], ["Pt", "4i", 0.1433, 0, 0.4252], ["Zn", "2a", 0, 0, 0]], "relaxed_in": "r²SCAN", "starting_structure": "a guess, made by putting other elements into another crystal's structure, and relaxing or resizing it with learned potentials"}, "ground_state": {"method": "r²SCAN", "program": "dft", "energy_above_hull_meV_per_atom": 9, "magnetic_order": "none"}, "notes_on_the_results": {"notes": ["The plasma frequency is 3.96 eV along b, 3.78 at 4° from the normal to the ab plane and 3.46 at 4° from a, with a root mean square of 3.74. On their own k-mesh, these sums have 1.15 states per eV and atom at the Fermi level.", "The resistivity times λ is 9.08 × 10⁻¹⁶ Ω m² along b, 11.6 at 11° from c and 13.5 at 11° from the normal to the bc plane, with a harmonic mean of 11.1."]}, "run_times": {"this_property": ["r²SCAN single point with band energies, 6 runs (7 atoms, 480 k-points): from 10 s (bands at 216 k-points) to 17 s (bands at 756 k-points) on 16 vCPUs (AMD EPYC), summing to 77 s.", "BoltzTraP2, band interpolation and Boltzmann transport, 3 runs (7 atoms, 7 bands): from 10 s (216 irreducible k-points) to 22 s (1,513 irreducible k-points) on 4 vCPUs (AMD EPYC), summing to 43 s.", "Together these used 23 vCPU-minutes."]}}